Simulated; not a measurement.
{"material": "I4/m Nb₅Se₄(100) on Fm-3m PbSe(110)", "family": "metals on semiconductors and insulators", "design": {"substrate": "PbSe", "film": "Nb5Se4", "fit": 1}, "method": "One abrupt interface between two stoichiometric slabs in vacuum, at 0 K, with the film strained to the substrate. Indices are on the axes of each space group's standard setting. Each crystal was relaxed beforehand in r²SCAN+rVV10 in VASP. The learned potential PET-MAD ranked its faces and endings, and with D3 chose the arrangement, and but for magnetic metals and some other magnets set the film's thinning and inner displacements and each slab's far face, which DFT holds as they are. r²SCAN+rVV10 in our DFT code (PAW, 480 eV, dipole correction) relaxed up to 6 Å on each side of the interface, and the same atoms of each slab alone, for up to three pairs of endings. The values are those of the pair with the highest work of separation less the cost of its two cuts, which is the potential's less what the bare slabs gain in DFT. Band edges are those of the unstrained bulk crystals in HSE06, plus any spin–orbit shift, lined up by the atoms' potentials in each slab's middle, and followed to the interface along any field there. The spin–orbit shifts of PbSe are HSE06's own, on that build. They're how far the whole zone's edges move, against the mean potential, when the coupling is turned on.", "check_against_measurements": {"summary": "The barriers were compared with published measurements on 249 pairs, whatever face was measured and with a pair's two barriers related by its measured gap, and were 0.45 eV off for electrons and 0.53 for holes (root mean square), with the largest misses on wide gaps. Their differences between two substrates under one metal beat predicting none, though for electrons only narrowly without the gaps of over 5 eV, but those between two metals on one substrate didn't: they were 0.44 eV off against 0.38, though 70% of those measured at 0.2 eV or more had the right sign. The works were compared with those of 62 pairs, mostly from liquid drops on ceramics or glass and then raised by 28% (the median by which the solid metals' calculated surface energies exceed their liquids' measured surface tensions), and were 0.76 J/m² too high on average, most of all on nitrides, SiC and diamond, and their differences were worse than predicting none (1.04 against 0.54 J/m²). The dipole is unchecked. Where two metals' barriers were calculated to differ by 0.65 eV or more, the measured difference was typically a third of that, so a ranking of metals is the calculation's, and may not hold in real contacts. The 25 electron barriers that were calculated at 0.6 eV or less, with 1.5 eV or more for holes, were 0.5 eV too low on average. About a fifth of the library was added after this comparison: most of its magnets, ordered alloys and semimetals, every crystal of over 24 atoms, and those with Pr, Nd or a noble gas. Eleven electron barriers with those metals, seven of them Cr's, were then 0.77 eV off, or 0.43 without Cr on BN, which was 2.2 eV too low. Three more were stopped unfinished.", "properties": {"electron barrier": {"bar": "missed, with an error in a change of substrate of 0.63 eV, against a bar of 0.40 and 1.31 for predicting no change", "least_change_taken_as_resolved": "0.65 eV"}, "hole barrier": {"bar": "missed, with an error in a change of substrate of 0.80 eV, against a bar of 0.40 and 1.71 for predicting no change", "least_change_taken_as_resolved": "0.8 eV"}}, "failed": {"a barrier's change between two metals on one substrate": "an error of 0.44 eV, against a bar of 0.40 and 0.38 for predicting no change", "work of separation": "an error in a change of 1.04 J/m², against a bar of 0.45 and 0.54 for predicting no change"}}, "known_limit": "Against measurements of liquid metals on crystals with a gap, this method's works of separation did worse than predicting no change. They are those of ideal, clean faces, and can be many times the measured ones, above all on diamond, SiC and nitrides. Our DFT code often warns that a k-mesh, which is shifted off Γ, lacks the crystal's symmetry. For 107 bulk crystals with that warning, the HSE06 gaps were within 0.1 eV of VASP's. Its effect on the slabs is untested.", "warnings": ["Nothing tests how far the two crystals would react in time, or whether this interface could be grown. Other faces, endings or oxygen contents can give very different values."], "caution": "Some of these results are doubtful; see the notes after them.", "substrate": {"formula": "PbSe", "space_group": "Fm-3m", "lattice_lengths_A": [6.145, 6.145, 6.145], "face": "(110)", "cells_in_the_ending": 1, "outer_planes_before_relaxing": "PbSe, PbSe at 2.2 Å", "on_the_relaxed_bare_face": "each element's outermost atom lies at a depth of 0.0 Å for Se and 0.0 Å for Pb", "hse06_gap_eV": 0.15, "r2scan_rvv10_gap_without_spin_orbit_coupling_eV": 0.57, "spin_orbit_coupling_included": true, "bare_ionisation_energy_eV": 4.61, "bare_electron_affinity_eV": 4.46}, "film": {"formula": "Nb5Se4", "space_group": "I4/m", "lattice_lengths_A": [9.904, 9.904, 3.444], "face": "(100)", "cells_in_the_ending": 1, "outer_planes_before_relaxing": "Se, Nb at 0.9 Å, Nb at 1.5 Å, Se at 2.2 Å", "on_the_relaxed_bare_face": "each element's outermost atom lies at a depth of 0.0 Å for Se and 1.4 Å for Nb", "note": "The lattice lengths are the unstrained crystal's, and the bare levels the strained film's.", "bare_work_function_eV": 4.06}, "fit": "3 cells of Nb₅Se₄(100) on 4 of PbSe(110), with [01-1] along [1-1-1], in 106.8 Å² and 169 atoms; the film is strained by +3.0% and +1.3% in the plane and −2.3% along its normal", "values": {"electron_barrier_eV": null, "hole_barrier_eV": null, "work_of_separation_J_per_m2": 0.51, "shortest_distance_across_A": 2.61, "interface_dipole_eV": null}, "standard_errors": {"electron_barrier_eV": null, "hole_barrier_eV": null, "interface_dipole_eV": null}, "definitions": {"electron_barrier_eV": "The substrate's conduction edge less the Fermi level.", "hole_barrier_eV": "The Fermi level less the substrate's valence edge.", "work_of_separation_J_per_m2": "The energy to part the interface into two relaxed slabs, with the film still strained.", "shortest_distance_across_A": "The shortest distance between an atom of the substrate and one of the film.", "interface_dipole_eV": "How far joining raises the film's levels against the substrate's, from where a common vacuum level puts them.", "standard_errors": "Rough allowances for tied endings, a field in a slab, charge in r²SCAN's bands or a semimetal's gap on the k-mesh. They aren't statistical, and leave out the method's own error."}, "search": ["the learned potential PET-MAD, with D3's dispersion, relaxed 32 placings, and has a work of separation of 0.64 J/m² for this one", "PbSe ends, before relaxing and in one cell of its face, in PbSe, PbSe at 2.2 Å", "Nb₅Se₄ ends, before relaxing and in one cell of its face, in Se, Nb at 0.9 Å, Nb at 1.5 Å, Se at 2.2 Å"], "other_endings": [], "bonding": "shortest distance across 2.61 Å (Nb–Se, the film's atom first); contacts within 1.17 times their covalent radii and 0.7 Å of both atoms' shortest: Nb–Se 3.7 per nm² at 2.61–2.74 Å, Se–Pb 1.9 per nm² at 2.82–3.10 Å, Nb–Pb 1.9 per nm² at 3.11–3.24 Å", "structure": {"cell_A": [[8.69, 6.145, 0.0], [-8.69, 6.145, 0.0], [0.0, 0.0, 53.76]], "symbols": "Pb Se Pb Se Pb Se Pb Se Pb Se Pb Se Pb Se Pb Se Pb Se Pb Se Pb Se Pb Se Pb Se Pb Se Pb Se Pb Se Pb Se Pb Se Pb Se Pb Se Pb Se Pb Se Pb Se Pb Se Pb Se Pb Se Pb Se Pb Se Pb Se Pb Se Pb Se Pb Se Pb Se Pb Se Pb Se Pb Se Pb Se Pb Se Pb Se Pb Se Pb Se Pb Se Pb Se Pb Se Se Nb Nb Se Nb Se Nb Nb Se Se Nb Nb Se Nb Se Nb Nb Se Se Nb Nb Se Nb Se Nb Nb Se Se Nb Nb Se Nb Se Nb Nb Se Se Nb Nb Se Nb Se Nb Nb Se Se Nb Nb Se Nb Se Nb Nb Se Se Nb Nb Se Nb Se Nb Nb Se Se Nb Nb Se Nb Se Nb Nb Se Se Nb Nb Se Nb Se Nb Nb Se", "substrate_atoms": 88, "positions_from_the_learned_potential_A": [[-4.34, 6.34, 7.49], [-4.35, 9.13, 7.46], [-2.18, 9.23, 9.4], [-2.17, 6.14, 9.42], [-4.34, 6.17, 11.81], [-4.34, 9.18, 11.81], [-2.17, 9.22, 13.89], [-2.17, 6.14, 13.89], [-4.35, 6.14, 16.06], [4.35, 3.07, 16.06], [-2.17, 9.22, 18.23], [-2.17, 6.14, 18.23], [-4.35, 6.14, 20.41], [4.35, 3.07, 20.41], [-2.17, 9.22, 22.58], [-2.17, 6.14, 22.58], [-4.27, 6.1, 24.75], [4.36, 3.17, 24.83], [-2.0, 9.03, 27.07], [-2.35, 5.94, 26.83], [-3.61, 6.67, 29.36], [4.38, 3.76, 29.16], [0.0, 0.2, 7.49], [-0.0, 2.99, 7.46], [2.17, 3.08, 9.4], [-6.52, 6.14, 9.42], [0.0, 0.03, 11.81], [0.0, 3.04, 11.81], [2.17, 3.07, 13.89], [-6.52, 6.14, 13.89], [0.0, 0.0, 16.06], [-0.0, 3.07, 16.06], [2.17, 3.07, 18.23], [-6.52, 6.14, 18.23], [-0.0, 0.0, 20.41], [-0.0, 3.07, 20.41], [2.17, 3.07, 22.58], [-6.52, 6.14, 22.58], [-8.53, 6.23, 24.97], [0.06, 3.07, 24.77], [2.25, 3.18, 26.77], [-6.22, 6.44, 26.87], [-7.4, 6.3, 29.52], [0.07, 2.25, 30.87], [0.0, 6.34, 7.49], [-0.0, 9.13, 7.46], [2.17, 9.23, 9.4], [2.17, 6.14, 9.42], [0.0, 6.17, 11.81], [0.0, 9.18, 11.81], [2.17, 9.22, 13.89], [2.17, 6.14, 13.89], [0.0, 6.14, 16.06], [0.0, 9.22, 16.06], [2.17, 9.22, 18.23], [2.17, 6.14, 18.23], [-0.0, 6.14, 20.41], [0.0, 9.22, 20.41], [2.17, 9.22, 22.58], [2.17, 6.14, 22.58], [-0.11, 6.05, 24.9], [0.06, 9.2, 24.82], [2.14, 9.23, 26.8], [2.01, 6.33, 26.94], [0.91, 5.35, 29.48], [-0.9, 7.58, 29.45], [4.35, 6.34, 7.49], [4.34, 9.13, 7.46], [-2.18, 3.08, 9.4], [6.52, 6.14, 9.42], [4.35, 6.17, 11.81], [4.35, 9.18, 11.81], [-2.17, 3.07, 13.89], [6.52, 6.14, 13.89], [4.35, 6.14, 16.06], [4.35, 9.22, 16.06], [-2.17, 3.07, 18.23], [6.52, 6.14, 18.23], [4.35, 6.14, 20.41], [4.35, 9.22, 20.41], [-2.17, 3.07, 22.58], [6.52, 6.14, 22.58], [4.27, 6.2, 24.52], [4.22, 9.21, 24.84], [-1.49, 3.31, 28.73], [7.84, 5.68, 27.72], [5.06, 6.2, 27.8], [-2.9, 4.44, 30.88], [1.34, 7.89, 46.3], [6.58, 6.09, 44.95], [2.25, 6.11, 44.47], [0.34, 0.33, 43.76], [4.63, 6.41, 42.99], [0.16, 6.23, 42.72], [7.18, 6.94, 41.83], [2.42, 6.35, 41.26], [-0.05, 2.87, 41.06], [-0.86, 10.93, 40.31], [2.45, 3.32, 40.23], [0.61, 0.73, 39.55], [1.88, 5.58, 38.88], [0.27, 3.32, 38.31], [-1.33, 1.06, 37.75], [2.84, 3.88, 37.08], [1.01, 1.29, 36.42], [1.38, 7.99, 36.26], [0.6, 3.79, 35.57], [6.77, 6.38, 35.38], [2.07, 5.84, 34.79], [0.4, 0.46, 34.01], [4.59, 6.36, 33.63], [0.19, 6.16, 32.89], [7.06, 6.86, 32.29], [2.71, 6.44, 31.73], [-1.03, 10.86, 30.85], [-1.56, 9.94, 46.3], [3.68, 8.14, 44.95], [-0.65, 8.16, 44.47], [-2.56, 2.38, 43.76], [1.73, 8.46, 42.99], [-2.74, 8.28, 42.72], [4.28, 8.99, 41.83], [-0.48, 8.4, 41.26], [-2.95, 4.91, 41.06], [4.93, 6.83, 40.31], [-0.45, 5.37, 40.23], [-2.29, 2.77, 39.55], [-1.02, 7.63, 38.88], [-2.62, 5.37, 38.31], [-4.23, 3.11, 37.75], [-0.06, 5.93, 37.08], [-1.89, 3.35, 36.43], [-1.49, 10.02, 36.26], [-2.29, 5.85, 35.55], [3.88, 8.46, 35.37], [-0.85, 7.9, 34.7], [-2.44, 2.51, 34.04], [1.78, 8.38, 33.53], [-2.81, 8.3, 32.84], [4.35, 8.83, 32.27], [-0.33, 8.53, 31.8], [5.03, 7.0, 30.52], [4.24, 5.84, 46.3], [0.79, 10.19, 44.95], [5.14, 4.06, 44.47], [-5.46, 4.43, 43.76], [-1.16, 10.51, 42.99], [3.05, 4.18, 42.72], [1.39, 11.04, 41.83], [5.31, 4.3, 41.26], [-5.85, 6.96, 41.06], [2.03, 8.88, 40.31], [-3.35, 7.42, 40.23], [-5.18, 4.82, 39.55], [4.77, 3.54, 38.88], [-5.52, 7.42, 38.31], [-7.12, 5.16, 37.75], [-2.96, 7.97, 37.08], [-4.79, 5.37, 36.4], [4.3, 5.96, 36.35], [-5.2, 7.87, 35.57], [1.0, 10.47, 35.33], [4.92, 3.8, 34.77], [-5.34, 4.57, 33.93], [-1.3, 10.5, 33.54], [2.95, 4.09, 32.94], [1.19, 10.86, 32.35], [5.15, 4.61, 31.63], [2.13, 8.91, 30.77]], "relaxed_positions_A": [[-4.34, 6.34, 7.49], [-4.35, 9.13, 7.46], [-2.18, 9.23, 9.4], [-2.17, 6.14, 9.42], [-4.34, 6.17, 11.81], [-4.34, 9.18, 11.81], [-2.17, 9.22, 13.89], [-2.17, 6.14, 13.89], [-4.35, 6.14, 16.06], [4.35, 3.07, 16.06], [-2.17, 9.22, 18.23], [-2.17, 6.14, 18.23], [-4.35, 6.14, 20.41], [4.35, 3.07, 20.41], [-2.17, 9.22, 22.58], [-2.17, 6.14, 22.58], [-4.27, 6.09, 24.73], [4.39, 3.18, 24.83], [-1.98, 8.99, 27.11], [-2.32, 5.96, 26.81], [-3.65, 6.64, 29.31], [4.43, 3.79, 29.05], [0.0, 0.2, 7.49], [-0.0, 2.99, 7.46], [2.17, 3.08, 9.4], [-6.52, 6.14, 9.42], [0.0, 0.03, 11.81], [0.0, 3.04, 11.81], [2.17, 3.07, 13.89], [-6.52, 6.14, 13.89], [0.0, 0.0, 16.06], [0.0, 3.07, 16.06], [2.17, 3.07, 18.23], [-6.52, 6.14, 18.23], [0.0, 0.0, 20.41], [0.0, 3.07, 20.41], [2.17, 3.07, 22.58], [-6.52, 6.14, 22.58], [-8.52, 6.22, 24.97], [0.04, 3.09, 24.77], [2.25, 3.17, 26.77], [-6.2, 6.37, 26.88], [-7.38, 6.27, 29.55], [-0.04, 2.23, 30.78], [0.0, 6.34, 7.49], [-0.0, 9.13, 7.46], [2.17, 9.23, 9.4], [2.17, 6.14, 9.42], [0.0, 6.17, 11.81], [0.0, 9.18, 11.81], [2.17, 9.22, 13.89], [2.17, 6.14, 13.89], [0.0, 6.14, 16.06], [0.0, 9.22, 16.06], [2.17, 9.22, 18.23], [2.17, 6.14, 18.23], [0.0, 6.14, 20.41], [0.0, 9.22, 20.41], [2.17, 9.22, 22.58], [2.17, 6.14, 22.58], [-0.07, 6.06, 24.88], [0.06, 9.23, 24.78], [2.13, 9.25, 26.78], [2.05, 6.31, 26.92], [0.87, 5.34, 29.41], [-0.93, 7.54, 29.5], [4.35, 6.34, 7.49], [4.34, 9.13, 7.46], [-2.18, 3.08, 9.4], [6.52, 6.14, 9.42], [4.35, 6.17, 11.81], [4.35, 9.18, 11.81], [-2.17, 3.07, 13.89], [6.52, 6.14, 13.89], [4.35, 6.14, 16.06], [4.35, 9.22, 16.06], [-2.17, 3.07, 18.23], [6.52, 6.14, 18.23], [4.35, 6.14, 20.41], [4.35, 9.22, 20.41], [-2.17, 3.07, 22.58], [6.52, 6.14, 22.58], [4.3, 6.19, 24.5], [4.23, 9.22, 24.84], [-1.47, 3.31, 28.54], [7.9, 5.66, 27.73], [5.13, 6.27, 27.72], [-2.93, 4.39, 30.76], [1.34, 7.87, 46.32], [6.58, 6.07, 44.96], [2.25, 6.09, 44.48], [0.34, 0.31, 43.77], [4.63, 6.39, 43.0], [0.16, 6.21, 42.73], [7.18, 6.92, 41.84], [2.42, 6.33, 41.27], [-0.05, 2.85, 41.08], [-0.86, 10.91, 40.32], [2.45, 3.3, 40.24], [0.61, 0.71, 39.56], [1.88, 5.56, 38.89], [0.27, 3.3, 38.33], [-1.33, 1.04, 37.76], [2.84, 3.86, 37.09], [0.98, 1.24, 36.42], [1.38, 7.97, 36.21], [0.61, 3.77, 35.58], [6.77, 6.4, 35.38], [2.09, 5.8, 34.8], [0.39, 0.47, 33.97], [4.58, 6.34, 33.61], [0.23, 6.15, 32.89], [6.98, 6.87, 32.24], [2.71, 6.4, 31.69], [-1.02, 10.84, 30.84], [-1.56, 9.92, 46.32], [3.68, 8.12, 44.96], [-0.65, 8.14, 44.48], [-2.56, 2.36, 43.77], [1.73, 8.44, 43.0], [-2.74, 8.26, 42.73], [4.28, 8.97, 41.84], [-0.48, 8.38, 41.27], [-2.95, 4.89, 41.08], [4.93, 6.81, 40.32], [-0.45, 5.35, 40.24], [-2.29, 2.75, 39.56], [-1.02, 7.61, 38.89], [-2.62, 5.35, 38.33], [-4.23, 3.09, 37.76], [-0.06, 5.9, 37.09], [-1.9, 3.31, 36.42], [-1.5, 10.01, 36.25], [-2.27, 5.86, 35.56], [3.93, 8.44, 35.37], [-0.85, 7.92, 34.64], [-2.43, 2.52, 34.02], [1.85, 8.34, 33.5], [-2.82, 8.32, 32.81], [4.36, 8.8, 32.22], [-0.3, 8.54, 31.84], [4.99, 6.97, 30.44], [4.24, 5.82, 46.32], [0.79, 10.17, 44.96], [5.14, 4.04, 44.48], [-5.46, 4.41, 43.77], [-1.16, 10.48, 43.0], [3.05, 4.16, 42.73], [1.39, 11.02, 41.84], [5.31, 4.28, 41.27], [-5.85, 6.94, 41.08], [2.03, 8.86, 40.32], [-3.34, 7.4, 40.24], [-5.18, 4.8, 39.56], [4.77, 3.52, 38.89], [-5.52, 7.4, 38.33], [-7.12, 5.14, 37.76], [-2.96, 7.95, 37.09], [-4.79, 5.34, 36.42], [4.29, 5.93, 36.36], [-5.19, 7.86, 35.58], [1.0, 10.49, 35.28], [4.93, 3.79, 34.79], [-5.33, 4.54, 33.93], [-1.33, 10.54, 33.52], [2.97, 4.07, 32.89], [1.19, 10.78, 32.35], [5.13, 4.61, 31.58], [2.14, 8.93, 30.71]], "largest_force_eV_per_A": 0.079}, "notes_on_the_results": {"warnings": ["Spin–orbit coupling may close or invert PbSe's gap, so its edges may be out by a few tenths of an eV.", "The joined cell has rearranged, moving an atom of Se in PbSe by 2.6 Å, and another search could end elsewhere.", "The crystals have begun to react or mix, and the values include that. These atoms have lost at least half of their shortest bonds to their own crystal, and are bonded to the other: 1 Se of PbSe (from Pb to Nb).", "The comparison with measurements had no search of the whole zone, and took every spin–orbit shift from r²SCAN, so it doesn't test how the edges of PbSe are found here."], "why_null": "Values of electron_barrier_eV, hole_barrier_eV and interface_dipole_eV that aren't known to be sound are left out."}, "run_times": ["structure search with the learned potential PET-MAD and D3 (169 atoms): 364 s on 16 vCPUs (AMD EPYC).", "r²SCAN+rVV10 potentials and edges of a bulk crystal in our DFT code (2 atoms): 4 s on 16 vCPUs (AMD EPYC).", "HSE06 band edges of a bulk crystal in our DFT code (2 atoms): 6 s on 16 vCPUs (AMD EPYC).", "r²SCAN+rVV10 relaxation of a slab in our DFT code, 3 runs (81 to 169 atoms): 56 to 638 s each on 16 vCPUs (AMD EPYC, Intel Xeon).", "r²SCAN+rVV10 single point of a slab in our DFT code (169 atoms): 311 s on 60 vCPUs (Intel Xeon).", "r²SCAN+rVV10 single point of a slab in our DFT code, 2 runs (81 to 88 atoms): 124 to 164 s each on 16 vCPUs (AMD EPYC).", "HSE06 band edges of PbSe, at listed points and over the zone, in our DFT code (2 atoms): 9 s on 16 vCPUs (Intel Xeon).", "HSE06 band edges of PbSe over the zone, without and with spin–orbit coupling, each started from r²SCAN, in our DFT code (2 atoms): 41 s on 16 vCPUs (Intel Xeon)."]}